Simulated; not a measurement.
{"formula": "RbCeSiS4", "space_group": "P2_1", "property": "band gap", "method": {"name": "HSE06, without phonons or spin–orbit coupling", "program": "dft", "known_error": "We have no test on such magnets, and in our tests on 44 magnetic insulators of 3d metals HSE06 missed the measured gap by 0.7 eV on average."}, "notes": ["The least direct gap is taken within one spin.", "Coordinates of k are in the reciprocal axes of the conventional cell.", "The remaining notes are on the crystal's structure and ground state.", "r²SCAN leaves the 4f electron of trivalent Ce at the Fermi level, which can make an insulator a metal. A partly filled 4f shell has several states in r²SCAN, and a calculation can end in one that is up to 0.1 eV per atom above the lowest.", "r²SCAN+rVV10 can choose the wrong magnetic order, or give one to a crystal that really has none."], "caution": "The crystal's structure or ground state is in some doubt; see the notes after the results.", "structure": {"cell": {"a": 6.518, "b": 6.662, "c": 8.924, "beta": 108.34}, "sites": [["Rb", "2a", 0.2238, 0, 0.433], ["Ce", "2a", 0.2658, 0.0201, 0.9484], ["Si", "2a", 0.2924, 0.4896, 0.1812], ["S", "2a", 0.1005, 0.4924, 0.3313], ["S", "2a", 0.0996, 0.4542, 0.9403], ["S", "2a", 0.4867, 0.7521, 0.2116], ["S", "2a", 0.4793, 0.7516, 0.7746]], "relaxed_in": "r²SCAN+rVV10", "starting_structure": "a guess, made by putting other elements into another crystal's structure, and relaxing or resizing it with learned potentials"}, "values": {"band_gap_eV": 3.58, "gap_type": "indirect, but nearly direct", "valence_top_at": "Γ", "conduction_bottom_at": "zone-boundary point k = (0.5, 0, 0)", "least_direct_gap_eV": 3.6, "least_direct_gap_at": "zone-boundary point k = (0.5, 0, 0)"}, "ground_state": {"method": "r²SCAN+rVV10", "program": "dft", "energy_above_hull_meV_per_atom": 0, "band_gap_eV": 0.95, "magnetic_order": "ferromagnetic", "kind_of_order_is_decided_in_this_method": false}, "notes_on_the_results": {"notes": ["Both edges belong to the majority spin.", "The remaining notes are on the crystal's structure and ground state.", "The magnetic order is undecided, since the lowest states are too close to rank with confidence."]}, "run_times": {"this_property": ["HSE06 single point with band energies (14 atoms, 24 k-points, bands at 7 k-points, spin-polarised): 12 min on 16 vCPUs (AMD EPYC)."]}}